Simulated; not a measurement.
{"series": "Local modes of N_O–Y_Zr(+1) across hosts", "what_changes": "the host", "about": "These values are gathered from the members' own records, and the series may have further members that aren't given here. A pair of members is compared in the methods that have both. The methods disagree on it if two put it in opposite orders, each by more than any stated margin, and it's otherwise too close to tell if one is within that margin. Signs are counted likewise. A percentage is null where the mean size is within the margin. Agreement between methods doesn't show that they're right.", "quantities": [{"quantity": "the harmonic wavenumber of the highest local vibrational mode of the defect's light atoms and their neighbours, in cm⁻¹", "methods_and_checks": ["Plane-wave PAW DFT in VASP, by finite displacements, in cells of 64 to 224 sites. Each method relaxes the defect itself, on one fixed lattice. A mode counts as local only outside the host's phonon bands, so a defect with none may still vibrate faster than one whose mode lies in a gap between them. Another method's value is for the mode that is highest in r²SCAN, though it may not be that method's own highest. It's r²SCAN's value times their ratio, which may be from a smaller cell or fewer k-points. A small v is a vacancy. For modes of heavier atoms, r²SCAN passed a check against 45 measured lines in semiconductors, with none in an oxide. It found no mode for one. Its harmonic values of the rest were 2.0% off on average and 9% at worst, and its changes between defects in one host were 8% off, with the right sign in 269 of the 270 that were over 3%. HSE06 was about 2% off, and PBEsol and RPBE 3 to 4% too low."], "members": [{"member": "Hf₀.₅Zr₀.₅O₂ in hafnia's polar orthorhombic form, with Hf and Zr in alternate (001) planes", "note": "In r²SCAN it lies 34% above the host's phonon bands. The light atom with the largest share is N (56%), which is nearest to O at 1.38 Å and Hf at 2.16 Å.", "r²SCAN": 1051.0, "HSE06": 1148.0, "PBEsol": 1068.0, "RPBE": 1022.0}, {"member": "monoclinic ZrO₂", "note": "In r²SCAN it lies 22% above the host's phonon bands. The light atom with the largest share is N (54%), which is nearest to O at 1.39 Å and Zr at 2.17 Å.", "r²SCAN": 986.0, "HSE06": 1058.0, "PBEsol": 1005.0, "RPBE": 970.0}], "agreement": {"margin": 10.0, "all methods": {"on_each_member's_sign": {"agree": 2, "disagree": 0}, "on_each_pair's_order": {"agree": 1, "disagree": 0}}, "HSE06 against r²SCAN": {"on_each_member's_sign": {"agree": 2, "disagree": 0}, "on_each_pair's_order": {"agree": 1, "disagree": 0}, "mean_difference": 84.5, "mean_absolute_difference_as_percent_of_the_mean_size": 8.3, "mean_absolute_difference_in_changes_between_members_as_percent_of_their_mean_size": 38.5}, "PBEsol against r²SCAN": {"on_each_member's_sign": {"agree": 2, "disagree": 0}, "on_each_pair's_order": {"agree": 1, "disagree": 0}, "mean_difference": 18.0, "mean_absolute_difference_as_percent_of_the_mean_size": 1.8, "mean_absolute_difference_in_changes_between_members_as_percent_of_their_mean_size": 3.1}, "RPBE against r²SCAN": {"on_each_member's_sign": {"agree": 2, "disagree": 0}, "on_each_pair's_order": {"agree": 1, "disagree": 0}, "mean_difference": -22.5, "mean_absolute_difference_as_percent_of_the_mean_size": 2.2, "mean_absolute_difference_in_changes_between_members_as_percent_of_their_mean_size": 20.0}}}]}